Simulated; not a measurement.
{"material": "Pm-3m SmRh(100) on Fm-3m BaTe(100)", "family": "metals on semiconductors and insulators", "design": {"substrate": "BaTe", "film": "SmRh", "fit": 1}, "method": "One abrupt interface between two stoichiometric slabs in vacuum, at 0 K, with the film strained to the substrate. Indices are on the axes of each space group's standard setting. Each crystal was relaxed beforehand in r²SCAN+rVV10 in VASP. The learned potential PET-MAD ranked its faces and endings, and with D3 chose the arrangement, and but for magnetic metals and some other magnets set the film's thinning and inner displacements and each slab's far face, which DFT holds as they are. r²SCAN+rVV10 in our DFT code (PAW, 480 eV, dipole correction) relaxed up to 6 Å on each side of the interface, and the same atoms of each slab alone, for up to three pairs of endings. The values are those of the pair with the highest work of separation less the cost of its two cuts, which is the potential's less what the bare slabs gain in DFT. Band edges are those of the unstrained bulk crystals in HSE06, plus any spin–orbit shift from r²SCAN in VASP, lined up by the atoms' potentials in each slab's middle, and followed to the interface along any field there.", "check_against_measurements": {"summary": "The barriers were compared with published measurements on 249 pairs, whatever face was measured and with a pair's two barriers related by its measured gap, and were 0.45 eV off for electrons and 0.53 for holes (root mean square), with the largest misses on wide gaps. Their differences between two substrates under one metal beat predicting none, though for electrons only narrowly without the gaps of over 5 eV, but those between two metals on one substrate didn't: they were 0.44 eV off against 0.38, though 70% of those measured at 0.2 eV or more had the right sign. The works were compared with those of 62 pairs, mostly from liquid drops on ceramics or glass and then raised by 28% (the median by which the solid metals' calculated surface energies exceed their liquids' measured surface tensions), and were 0.76 J/m² too high on average, most of all on nitrides, SiC and diamond, and their differences were worse than predicting none (1.04 against 0.54 J/m²). The dipole is unchecked. Where two metals' barriers were calculated to differ by 0.65 eV or more, the measured difference was typically a third of that, so a ranking of metals is the calculation's, and may not hold in real contacts. The 25 electron barriers that were calculated at 0.6 eV or less, with 1.5 eV or more for holes, were 0.5 eV too low on average. About a fifth of the library was added after this comparison: most of its magnets, ordered alloys and semimetals, every crystal of over 24 atoms, and those with Pr, Nd or a noble gas. Eleven electron barriers with those metals, seven of them Cr's, were then 0.77 eV off, or 0.43 without Cr on BN, which was 2.2 eV too low. Three more were stopped unfinished.", "properties": {"electron barrier": {"bar": "missed, with an error in a change of substrate of 0.63 eV, against a bar of 0.40 and 1.31 for predicting no change", "least_change_taken_as_resolved": "0.65 eV"}, "hole barrier": {"bar": "missed, with an error in a change of substrate of 0.80 eV, against a bar of 0.40 and 1.71 for predicting no change", "least_change_taken_as_resolved": "0.8 eV"}}, "failed": {"a barrier's change between two metals on one substrate": "an error of 0.44 eV, against a bar of 0.40 and 0.38 for predicting no change", "work of separation": "an error in a change of 1.04 J/m², against a bar of 0.45 and 0.54 for predicting no change"}}, "known_limit": "Against measurements of liquid metals on crystals with a gap, this method's works of separation did worse than predicting no change. They are those of ideal, clean faces, and can be many times the measured ones, above all on diamond, SiC and nitrides. Where our DFT code holds a lanthanide's 4f shell in the core, it uses pslibrary's PAW files with an added f projector. That projector was set by agreement with VASP, so a repeat in VASP isn't wholly independent. Our DFT code often warns that a k-mesh, which is shifted off Γ, lacks the crystal's symmetry. For 107 bulk crystals with that warning, the HSE06 gaps were within 0.1 eV of VASP's. Its effect on the slabs is untested.", "warnings": ["The 4f electrons of Sm are held in the core, as for a trivalent atom, by pslibrary's PAW files with an added f projector that was set by agreement with VASP.", "Nothing tests how far the two crystals would react in time, or whether this interface could be grown. Other faces, endings or oxygen contents can give very different values."], "substrate": {"formula": "BaTe", "space_group": "Fm-3m", "lattice_lengths_A": [7.02, 7.02, 7.02], "face": "(100)", "cells_in_the_ending": 1, "outer_planes_before_relaxing": "BaTe, BaTe at 3.5 Å", "on_the_relaxed_bare_face": "each element's outermost atom lies at a depth of 0.0 Å for Te and 0.1 Å for Ba", "hse06_gap_eV": 2.04, "r2scan_rvv10_gap_without_spin_orbit_coupling_eV": 1.92, "spin_orbit_coupling_included": true, "bare_ionisation_energy_eV": 4.57, "bare_electron_affinity_eV": 2.53}, "film": {"formula": "SmRh", "space_group": "Pm-3m", "lattice_lengths_A": [3.468, 3.468, 3.468], "face": "(100)", "cells_in_the_ending": 1, "outer_planes_before_relaxing": "Rh, Sm at 1.7 Å", "on_the_relaxed_bare_face": "each element's outermost atom lies at a depth of 0.0 Å for Rh and 1.1 Å for Sm", "note": "The lattice lengths are the unstrained crystal's, and the bare levels the strained film's.", "bare_work_function_eV": 4.16}, "fit": "2 cells of SmRh(100) on 1 of BaTe(100), with [01-1] along [011], in 24.6 Å² and 28 atoms; the film is strained by +1.2% and +1.2% in the plane and −0.9% along its normal", "values": {"electron_barrier_eV": 0.47, "hole_barrier_eV": 1.57, "work_of_separation_J_per_m2": 1.54, "shortest_distance_across_A": 2.76, "interface_dipole_eV": 1.16}, "standard_errors": {}, "definitions": {"electron_barrier_eV": "The substrate's conduction edge less the Fermi level.", "hole_barrier_eV": "The Fermi level less the substrate's valence edge.", "work_of_separation_J_per_m2": "The energy to part the interface into two relaxed slabs, with the film still strained.", "shortest_distance_across_A": "The shortest distance between an atom of the substrate and one of the film.", "interface_dipole_eV": "How far joining raises the film's levels against the substrate's, from where a common vacuum level puts them."}, "search": ["the learned potential PET-MAD, with D3's dispersion, relaxed 32 placings of 2 pairs of endings, and has a work of separation of 1.55 J/m² for this one", "BaTe ends, before relaxing and in one cell of its face, in BaTe, BaTe at 3.5 Å", "SmRh ends, before relaxing and in one cell of its face, in Rh, Sm at 1.7 Å", "the potential has no spin, and was given Y in place of Sm"], "other_endings": ["in the same DFT with SmRh ending in Sm, Rh at 1.7 Å, which ranks 0.60 J/m² behind: electron barrier 0.07 eV, hole barrier 1.97 eV, dipole +0.61 eV and work of separation 0.90 J/m², with a bare work function of 3.21 eV for SmRh and Sm–Te nearest across (its joined cell's furthest atom, of Te, moved 0.40 Å; less sure, for charge in r²SCAN's own bands)"], "bonding": "shortest distance across 2.76 Å (Rh–Te, the film's atom first); contacts within 1.17 times their covalent radii and 0.7 Å of both atoms' shortest: Rh–Te 8.1 per nm² at 2.76 Å, Rh–Ba 8.1 per nm² at 3.12–3.13 Å", "structure": {"cell_A": [[4.964, 0.0, 0.0], [0.0, 4.964, 0.0], [0.0, 0.0, 44.8]], "symbols": "Ba Te Ba Te Ba Te Ba Te Ba Te Ba Te Sm Rh Sm Rh Sm Rh Sm Rh Sm Rh Sm Rh Sm Rh Sm Rh", "substrate_atoms": 12, "positions_from_the_learned_potential_A": [[2.49, 2.49, 6.93], [0.0, 0.0, 6.85], [0.01, 0.01, 10.33], [2.49, 2.49, 10.35], [2.48, 2.48, 13.86], [0.0, 0.0, 13.86], [0.0, 0.0, 17.37], [2.48, 2.48, 17.37], [2.47, 2.48, 20.86], [4.95, 4.96, 20.85], [4.96, 0.01, 24.29], [2.47, 2.48, 24.48], [3.64, 3.67, 37.95], [3.64, 1.19, 36.45], [3.65, 3.68, 34.69], [3.64, 1.19, 33.08], [3.64, 3.68, 31.36], [3.65, 1.19, 29.77], [3.68, 3.71, 28.02], [3.51, 1.33, 26.74], [1.16, 1.19, 37.95], [1.16, 3.67, 36.45], [1.16, 1.19, 34.69], [1.16, 3.68, 33.08], [1.16, 1.19, 31.36], [1.16, 3.68, 29.77], [1.13, 1.16, 28.03], [1.3, 3.54, 26.73]], "relaxed_positions_A": [[2.49, 2.49, 6.93], [0.0, 0.0, 6.85], [0.01, 0.01, 10.33], [2.49, 2.49, 10.35], [2.48, 2.48, 13.86], [0.0, 0.0, 13.86], [0.0, 0.0, 17.37], [2.48, 2.48, 17.37], [2.48, 2.48, 20.88], [4.96, 4.96, 20.83], [4.96, 0.01, 24.31], [2.47, 2.48, 24.47], [3.65, 3.67, 37.99], [3.65, 1.19, 36.49], [3.66, 3.68, 34.73], [3.65, 1.2, 33.11], [3.65, 3.68, 31.4], [3.66, 1.19, 29.81], [3.69, 3.71, 28.02], [3.52, 1.33, 26.75], [1.17, 1.19, 37.99], [1.17, 3.67, 36.49], [1.17, 1.2, 34.73], [1.17, 3.68, 33.11], [1.17, 1.2, 31.4], [1.17, 3.68, 29.81], [1.15, 1.17, 28.03], [1.31, 3.54, 26.74]], "largest_force_eV_per_A": 0.033}, "run_times": ["structure search with the learned potential PET-MAD and D3 (28 atoms): 70 s on 16 vCPUs (AMD EPYC).", "r²SCAN+rVV10 potentials and edges of a bulk crystal in our DFT code (2 atoms): 9 s on 16 vCPUs (AMD EPYC).", "HSE06 band edges of a bulk crystal in our DFT code (2 atoms): 9 s on 16 vCPUs (AMD EPYC).", "r²SCAN+rVV10 relaxation of a slab in our DFT code (28 atoms): 249 s on 16 vCPUs (AMD EPYC).", "r²SCAN+rVV10 single point of a slab in our DFT code (28 atoms): 399 s on 16 vCPUs (AMD EPYC).", "r²SCAN+rVV10 relaxation of a slab in our DFT code, 4 runs (12 to 28 atoms): 17 to 113 s each on 16 vCPUs (AMD EPYC, Intel Xeon).", "r²SCAN+rVV10 single point of a slab in our DFT code, 4 runs (12 to 28 atoms): 21 to 111 s each on 16 vCPUs (AMD EPYC)."]}